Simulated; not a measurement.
{"formula": "Ca2Pd6As", "space_group": "R-3m", "property": "orbital make-up of the electronic states", "method": {"name": "r²SCAN, with Löwdin's projections of the states", "program": "our DFT code", "known_error": "In our tests on 61 crystals, our DFT code and VASP agreed within 0.05 eV on a centre and 1 point on a share nine times in ten, but another choice of orbitals often changes a share by 10 to 60% of itself, and typically moves a centre by 0.1 eV, or by 0.3 for an early metal's d and 0.7 for a metal's p."}, "notes": ["Our DFT code projects the states on free atoms' orbitals, made orthogonal by Löwdin's method, and our own script averages over energy, so counts and shares are approximate.", "A shell's centre is the mean energy of the middle 80% of its filled states, over all its element's atoms, and its marks are the means around their 10% and 90% points. Its count includes its share of the bonds, so a formally empty shell has one too.", "Energies are from the Fermi level, and states are counted down to −12 eV, or −17 for As 4s and As 4p. A shell may have gaps between its marks, so its centre is a mean and needn't be a level. Weight in a distant band can pull a mark far out, and the centre too.", "Densities of states are of both spins, and are converged to about 5%, except beside narrow peaks and in dips. Those at the Fermi level are averaged over about 0.1 eV, so beside a steep edge they take in its tail.", "The rest of the states lies in shells that aren't named, such as most elements' outer s, or in no orbital, as between the atoms. Most metals' empty p shells aren't projected on, so their neighbours' counts and shares take in part of that weight.", "The empty d shell of Ca is projected on for the shares, and not for the counts.", "The d shell of Ca is wide enough to take in part of the neighbours' states, so its weight at the Fermi level can be too high."], "caution": "The crystal's structure or ground state is in some doubt; see the notes after the results.", "structure": {"cell": {"a": 5.772, "c": 16.839}, "sites": [["Ca", "6c", 0, 0, 0.2703], ["Pd", "18h", 0.1622, 0.8378, 0.565], ["As", "3a", 0, 0, 0]], "relaxed_in": "r²SCAN", "starting_structure": "a guess, made by putting other elements into another crystal's structure, and relaxing or resizing it with learned potentials"}, "values": {"filled_shells": {"Pd 4d": {"electrons_per_atom": 9.4, "centre_eV": -2.93, "lower_mark_eV": -4.5, "upper_mark_eV": -1.4}, "As 4s": {"electrons_per_atom": 1.6, "centre_eV": -12.44, "lower_mark_eV": -12.7, "upper_mark_eV": -6.8}, "As 4p": {"electrons_per_atom": 3.7, "centre_eV": -4.69, "lower_mark_eV": -6.3, "upper_mark_eV": -0.9}}, "states_at_the_fermi_level_per_eV_per_atom": 0.27, "mean_states_per_eV_per_atom_in_ranges_from_the_fermi_level": {"−1.5 to 0 eV": 0.61, "−0.3 to 0 eV": 0.26, "0 to 0.3 eV": 0.29, "0 to 1.5 eV": 0.32}, "shares_at_the_fermi_level_percent": {"Pd 4d": 50, "As 4p": 17, "Ca 3d": 8, "As 4s": 1, "the rest": 24}, "states_at_the_fermi_level_per_eV_per_atom_of_its_element": {"Ca 3d": 0.094, "Pd 4d": 0.2, "As 4s": 0.032, "As 4p": 0.41}}, "ground_state": {"method": "r²SCAN", "program": "our DFT code", "energy_above_hull_meV_per_atom": 0, "magnetic_order": "none"}, "notes_on_the_results": {"notes": ["Within 1.5 eV of the Fermi level the density of states, per eV and atom and averaged over about 0.1 eV, is highest (1.36) at −1.25 eV. Within 1.5 eV of the Fermi level it is lowest (0.17) at −0.55 eV.", "The remaining notes are on the crystal's structure and ground state.", "Learned potentials relaxed some other structures of this formula and put them higher, and DFT didn't calculate them, so one may still be lower."]}, "run_times": {"this_property": ["Our DFT code, r²SCAN single point with density of states, 2 runs (9 atoms, 8×8×8 k-mesh, 14×14×14 k-mesh for the density of states): 19 to 24 s each on 16 vCPUs (AMD EPYC).", "Of these, the runs added for the analysis of the shells (methods run: r²SCAN) used 6.4 vCPU-minutes.", "Of these, the runs added for the analysis of the Fermi level (methods run: r²SCAN) used 5.1 vCPU-minutes.", "A calculation may also rest on runs that weren't added for it."]}}